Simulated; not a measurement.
{"formula": "Ta3IrAl2C", "space_group": "Fd-3m", "property": "orbital make-up of the electronic states", "method": {"name": "r²SCAN, with Löwdin's projections of the states", "program": "our DFT code", "known_error": "In our tests on 61 crystals, our DFT code and VASP agreed within 0.05 eV on a centre and 1 point on a share nine times in ten, but another choice of orbitals often changes a share by 10 to 60% of itself, and typically moves a centre by 0.1 eV, or by 0.3 for an early metal's d and 0.7 for a metal's p."}, "notes": ["Our DFT code projects the states on free atoms' orbitals, made orthogonal by Löwdin's method, and our own script averages over energy, so counts and shares are approximate.", "A shell's centre is the mean energy of the middle 80% of its filled states, over all its element's atoms, and its marks are the means around their 10% and 90% points. Its count includes its share of the bonds, so a formally empty shell has one too.", "Energies are from the Fermi level, and states are counted down to −12 eV, or −17 for Ta 5d, Al 3p and C 2p. A shell may have gaps between its marks, so its centre is a mean and needn't be a level. Weight in a distant band can pull a mark far out, and the centre too.", "Densities of states are of both spins, and are converged to about 5%, except beside narrow peaks and in dips. Those at the Fermi level are averaged over about 0.1 eV, so beside a steep edge they take in its tail.", "The rest of the states lies in shells that aren't named, such as most elements' outer s, or in no orbital, as between the atoms. Most metals' empty p shells aren't projected on, so their neighbours' counts and shares take in part of that weight.", "These states are calculated without spin–orbit coupling, which would split Ir 5d and Ta 5d."], "structure": {"origin_choice": 2, "cell": {"a": 11.691}, "sites": [["Ta", "48f", 0.4384, 0.125, 0.125], ["Ir", "16c", 0, 0, 0], ["Al", "32e", 0.2082, 0.2082, 0.2082], ["C", "16d", 0.5, 0.5, 0.5]], "relaxed_in": "r²SCAN", "starting_structure": "a guess, made by putting other elements into another crystal's structure, and relaxing or resizing it with learned potentials"}, "values": {"filled_shells": {"Ta 5d": {"electrons_per_atom": 3.9, "centre_eV": -3.21, "lower_mark_eV": -7.2, "upper_mark_eV": -0.8}, "Ir 5d": {"electrons_per_atom": 8.1, "centre_eV": -3.68, "lower_mark_eV": -5.7, "upper_mark_eV": -1.6}, "Al 3p": {"electrons_per_atom": 2.4, "centre_eV": -3.95, "lower_mark_eV": -8.0, "upper_mark_eV": -1.1}, "C 2p": {"electrons_per_atom": 3.3, "centre_eV": -4.94, "lower_mark_eV": -6.9, "upper_mark_eV": -3.3}}, "states_at_the_fermi_level_per_eV_per_atom": 0.31, "mean_states_per_eV_per_atom_in_ranges_from_the_fermi_level": {"−1.5 to 0 eV": 0.4, "−0.3 to 0 eV": 0.33, "0 to 0.3 eV": 0.33, "0 to 1.5 eV": 0.47}, "shares_at_the_fermi_level_percent": {"Ta 5d": 63, "Ir 5d": 18, "Al 3p": 8, "C 2p": 4, "the rest": 7}, "states_at_the_fermi_level_per_eV_per_atom_of_its_element": {"Ta 5d": 0.46, "Ir 5d": 0.41, "Al 3p": 0.088, "C 2p": 0.081}}, "ground_state": {"method": "r²SCAN", "program": "our DFT code", "energy_above_hull_meV_per_atom": 0, "magnetic_order": "none"}, "notes_on_the_results": {"notes": ["Within 1.5 eV of the Fermi level the density of states, per eV and atom and averaged over about 0.1 eV, is highest (0.73) at +1.45 eV. Within 1.5 eV of the Fermi level it is lowest (0.23) at −0.35 eV."]}, "run_times": {"this_property": ["Our DFT code, r²SCAN single point with density of states (28 atoms, 6×6×6 k-mesh, 10×10×10 k-mesh for the density of states): 26 s on 16 vCPUs (AMD EPYC)."]}}